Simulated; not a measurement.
{"reaction": "MoO2Cl2 + SiH4 → Mo(SiH3O)(OH)Cl2", "what": "[3+2] addition in the gas: the H–SiH3 bond of SiH4 splits between two oxo ligands, which reduces the Mo.", "about": "One reaction of two uncharged molecules in the gas. The first is a precursor for atomic layer or chemical vapour deposition, a fragment of one or the product of its earlier exchanges, and the other a co-reactant, etchant, by-product or radical that it may meet. Such reactions run where doses overlap, and are only analogues of those on a surface. The reaction was listed by rule, so the same pair may react faster in another way, and its molecules may never have been made. Each is taken as a monomer, though some, such as BH3 and many of Al's, dimerise. Formulas show which atoms are joined, and no multiple bonds.", "method": {"program": "PySCF 2.15.1, in Gaussian basis sets with density fitting. Elements beyond Kr have scalar-relativistic core potentials, and lighter ones no relativity.", "search": "The learned potential OrbMol-v2 searched each molecule's shapes, conformers and spins. It sought the path from random guesses with the bonds half made, and by drawing the free molecules together, and followed each saddle down on both sides. Isomers of one complex are taken to interconvert freely.", "structures": "The lowest few forms of each molecule and the lowest path's saddles were relaxed in ωB97X-D3(BJ), in def2-TZVP with def2-SVP on C and H. So were that path's intermediates, and the reactants' complex and the deepest one where the potential binds them by over 34 kJ/mol, in one whole spin. That functional also gave the harmonic vibrations (by finite differences), the dipoles, the Mayer bond orders and the Hirshfeld charges, whose free atoms are spherical, spin-restricted Hartree–Fock ones.", "energies": "Single points on those structures in def2-TZVPD, with no counterpoise correction. ωB97M-V is the main method, and each molecule has the spin that is lowest in it. Open shells are unrestricted, and so is a singlet saddle, pair's complex or molecule with a partly filled d shell, where ωB97X-D3(BJ) finds that lower. Those states were tested for stability only in that functional, from which the others start. The d⁰ molecules of Cr, Ru and Os were tested too, unless a doubt says otherwise, but are taken as open shells only where all four functionals prefer that by 8 kJ/mol or more, since exact exchange favours it. Other singlet molecules are restricted and untested. r²SCAN has no exact exchange, and usually puts barriers too low. Spin–orbit coupling is left out, but for the levels of free O, OH and halogen atoms, which are from separate first-order PBE0 runs in our DFT code.", "CCSD(T)": "On restricted Hartree–Fock orbitals with a frozen core, in def2-TZVPP, plus MP2's change on going to def2-QZVPP. It isn't extrapolated to a complete basis. Transition metals' outer s and p shells, and the d shells of Ga to Br and In to I, are correlated in these valence bases with no counterpoise correction, which overbinds their saddles and complexes (by up to 26 kJ/mol, or 39%, in a few tests in MP2).", "thermal_terms": "Ideal gases at 1 bar, of rigid rotors with unscaled harmonic vibrations, each in one conformer. The entropy of modes under about 100 cm⁻¹ is damped by Grimme's formula. All the methods share these terms.", "rates": "Transition-state theory from the free reactants over each saddle, with Eckart's tunnelling. That is in series with their meeting, as hard spheres 5 Å across, and with the products' parting, by detailed balance with such a meeting (or for a single product, with its falling apart at kT/h). They're forward rates, in the limit of high pressure, with any complex in a steady state. An error of 10 kJ/mol changes one eightfold at 300 °C. The shared entropies' error can be tenfold too, and isn't in the spread."}, "known_errors": ["Against measurements on small molecules, ωB97M-V missed three of our five marks. Its reaction enthalpies are off by 7 kJ/mol on average (8%) in 27 cases with no transition metal, which passed, and by 20 (24%) in 14 with one, which missed. Its 16 rates of abstraction are off threefold on average, which passed. Its 12 other rates are off twentyfold, and their changes between like cases by 106%, which missed. The worst are its only two of transition metals: Ti(NMe2)4 with NH3 is ten million times too slow, for no known reason, and Fe(CO)4 with H2, which changes spin, 20,000 times too fast. Its 20 activation energies are off by 7 kJ/mol (42%), which missed. In that order CCSD(T), which lacks that Ti case, is off by 6%, 16%, elevenfold, eightfold and 21%. Four more cases have no calculated rate. Nearly all the rates are of silanes and germanes, and none is of Mo, W, Ru, Rh or Ir, nor of an exchange between centres, a silylation, an addition to an oxo or a transfer of O.", "In 47 random cases with a rate, most of them small, a separate search from other random starts gave one over ten times higher in 1 (2%), by 300,000 times, and over ten times lower in 2.", "DFT refines only the potential's lowest saddle for a stage, unless that fails. "], "molecules": {"MoO2Cl2": {"spin": "singlet", "charges_e": ["Mo +0.89"], "dipole_D": 1.02, "symmetry_number": 2}, "SiH4": {"spin": "singlet", "reacting_bonds": ["H–Si 1.48 Å, order 0.96"], "dipole_D": 0.0, "symmetry_number": 12}, "Mo(SiH3O)(OH)Cl2": {"spin": "triplet", "other_spins_over_it_kJ_mol": {"singlet, as one determinant that mixes spins (⟨S²⟩ is 0.98 in ωB97M-V), so the pure spin's gap can be twice this": {"ωB97M-V": 34.5, "PW6B95-D3(BJ)": 31.7, "PBE0-D3(BJ)": 34.7, "r²SCAN-D4": 41.1}}, "reacting_bonds": ["H–O 0.97 Å, order 0.93", "Si–O 1.67 Å, order 0.99"], "charges_e": ["Mo +0.78", "Si +0.39"], "dipole_D": 1.89, "symmetry_number": 1}}, "the_parted_bond_in_the_product": "H–Si 4.83 Å, order 0.00", "reaction_enthalpy_at_298_K_kJ_mol": {"ωB97M-V": -93.7, "PW6B95-D3(BJ)": -73.0, "PBE0-D3(BJ)": -73.7, "r²SCAN-D4": -28.3, "CCSD(T)": -36.1, "range": "65.4 kJ/mol, 107% of their mean size", "signs": "agree"}, "of_which_zero_point_kJ_mol": 12.6, "reaction_entropy_at_298_K_J_mol_K": -105.8, "ωB97M-V_reaction_free_energy_at_1_bar_kJ_mol": {"100 °C": -53.4, "200 °C": -41.8, "300 °C": -30.2, "400 °C": -18.8}, "paths": [{"whole_spin": "singlet", "tries": 192, "path": "The lowest found. A lower one may exist.", "stages": [{"saddle_between": "the reactants' complex and the product, by descents in DFT", "imaginary_mode_cm-1": "1392i", "enthalpy_over_the_free_reactants_at_298_K_kJ_mol": {"ωB97M-V": 177.6, "PW6B95-D3(BJ)": 158.2, "PBE0-D3(BJ)": 150.6, "r²SCAN-D4": 150.3, "CCSD(T)": 164.7, "range": "27.3 kJ/mol, 17% of their mean size", "signs": "agree"}, "of_which_zero_point_kJ_mol": 0.1, "entropy_at_298_K_J_mol_K": -146.2, "parting": ["H–Si 1.79 Å, order 0.43"], "forming": ["H–O 1.25 Å, order 0.44", "Si–O 1.98 Å, order 0.58"], "other_bonds_between_the_two": ["Mo–Si 3.34 Å, order 0.26", "Mo–H 2.38 Å, order 0.14"], "charge_on_the_first_reactants_atoms_e": -0.05, "structure_Å": "Mo 0.00 0.00 0.00; Cl -0.39 0.15 2.20; Cl -0.88 1.47 -1.43; O 1.69 -0.21 -0.31; O -0.29 -1.62 -0.55; Si 1.04 -2.93 -1.22; H 2.45 -3.33 -1.55; H 0.60 -3.91 -0.19; H 0.30 -3.05 -2.49; H 1.79 -1.38 -0.74"}]}, {"whole_spin": "triplet", "tries": 240, "path": "None was found, which doesn't show that the reaction is slow."}], "rates": {"whole_spin": "singlet", "caution": "Some of these results are doubtful; see the notes after them.", "°C": [100, 200, 300, 400], "log10_rate_constant_cm3_per_molecule_and_s": {"ωB97M-V": [-38.2, -33.2, -29.7, -27.3], "PW6B95-D3(BJ)": [-35.5, -31.0, -28.0, -25.8], "PBE0-D3(BJ)": [-34.5, -30.2, -27.3, -25.2], "r²SCAN-D4": [-34.4, -30.1, -27.2, -25.1], "CCSD(T)": [-36.4, -31.7, -28.6, -26.3], "range": [3.8, 3.1, 2.5, 2.2]}, "ωB97M-V_log10_chance_per_collision": [-28.9, -23.8, -20.4, -18.0], "ωB97M-V_limited_at_300_°C_by": "a saddle", "ωB97M-V_tunnelling_factor_at_the_highest_saddle": [5.1, 2.4, 1.8, 1.5], "notes_on_the_results": {"caution": ["The triplet path has no rate, and may lie lower, so the real rate may be far higher than the one given."]}}, "doubts": ["A single product has to lose its energy in collisions, so at a reactor's low pressure the rate can be far lower, or the product may fall apart in another way.", "Some of these results are doubtful; see the notes after them."], "notes_on_the_results": {"doubts": ["The rate is the singlet path's, which the products in their lowest spins can reach only by a change of spin. That crossing wasn't calculated, and can make it far slower, unless they can first form in that spin at little cost.", "The triplet path has no rate, and may lie lower, so the real rate may be far higher than the one given."]}, "run_times": ["search over shapes, conformers and spins, with the learned potential OrbMol-v2, 3 runs (5 to 10 atoms): 13 to 68 s each on 4 vCPUs (AMD EPYC, Intel Xeon).", "ωB97X-D3(BJ) relaxations and vibrations, and single points in four functionals, in PySCF (5 atoms): 182 s on 8 vCPUs (Intel Xeon).", "ωB97X-D3(BJ) relaxations and vibrations, and single points in four functionals, in PySCF (5 atoms): 24 s on 4 vCPUs (AMD EPYC).", "ωB97X-D3(BJ) relaxations and vibrations, and single points in four functionals, in PySCF (10 atoms): 1,634 s on 16 vCPUs (AMD EPYC).", "search for a reaction's path, with the learned potential OrbMol-v2, 4 runs (10 atoms): 165 to 320 s each on 16 vCPUs (AMD EPYC, Intel Xeon).", "ωB97X-D3(BJ) saddle search and vibrations, and single points in four functionals, in PySCF (10 atoms): 1,230 s on 8 vCPUs (AMD EPYC).", "CCSD(T) in a triple-zeta basis, and MP2 in that and a quadruple-zeta one, in PySCF, 2 runs (10 atoms): 1,654 to 6,448 s each on 16 vCPUs (AMD EPYC).", "CCSD(T) in a triple-zeta basis, and MP2 in that and a quadruple-zeta one, in PySCF (5 atoms): 304 s on 8 vCPUs (AMD EPYC).", "CCSD(T) in a triple-zeta basis, and MP2 in that and a quadruple-zeta one, in PySCF (5 atoms): 38 s on 4 vCPUs (AMD EPYC)."]}